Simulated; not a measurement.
{"material": "C2/m Hf₂Te(001) on Cmcm InPO₄(001)", "family": "metals on semiconductors and insulators", "design": {"substrate": "InPO4", "film": "Hf2Te", "fit": 1}, "method": "One abrupt interface between two stoichiometric slabs in vacuum, at 0 K, with the film strained to the substrate. Indices are on the axes of each space group's standard setting. Each crystal was relaxed beforehand in r²SCAN+rVV10 in VASP. The learned potential PET-MAD ranked its faces and endings, and with D3 chose the arrangement, and but for magnetic metals and some other magnets set the film's thinning and inner displacements and each slab's far face, which DFT holds as they are. r²SCAN+rVV10 in our DFT code (PAW, 480 eV, dipole correction) relaxed up to 6 Å on each side of the interface, and the same atoms of each slab alone, for up to three pairs of endings. The values are those of the pair with the highest work of separation less the cost of its two cuts, which is the potential's less what the bare slabs gain in DFT. Band edges are those of the unstrained bulk crystals in HSE06, plus any spin–orbit shift from r²SCAN in VASP, lined up by the atoms' potentials in each slab's middle, and followed to the interface along any field there.", "check_against_measurements": {"summary": "The barriers were compared with published measurements on 249 pairs, whatever face was measured and with a pair's two barriers related by its measured gap, and were 0.45 eV off for electrons and 0.53 for holes (root mean square), with the largest misses on wide gaps. Their differences between two substrates under one metal beat predicting none, though for electrons only narrowly without the gaps of over 5 eV, but those between two metals on one substrate didn't: they were 0.44 eV off against 0.38, though 70% of those measured at 0.2 eV or more had the right sign. The works were compared with those of 62 pairs, mostly from liquid drops on ceramics or glass and then raised by 28% (the median by which the solid metals' calculated surface energies exceed their liquids' measured surface tensions), and were 0.76 J/m² too high on average, most of all on nitrides, SiC and diamond, and their differences were worse than predicting none (1.04 against 0.54 J/m²). The dipole is unchecked. Where two metals' barriers were calculated to differ by 0.65 eV or more, the measured difference was typically a third of that, so a ranking of metals is the calculation's, and may not hold in real contacts. The 25 electron barriers that were calculated at 0.6 eV or less, with 1.5 eV or more for holes, were 0.5 eV too low on average. About a fifth of the library was added after this comparison: most of its magnets, ordered alloys and semimetals, every crystal of over 24 atoms, and those with Pr, Nd or a noble gas. Eleven electron barriers with those metals, seven of them Cr's, were then 0.77 eV off, or 0.43 without Cr on BN, which was 2.2 eV too low. Three more were stopped unfinished.", "properties": {"electron barrier": {"bar": "missed, with an error in a change of substrate of 0.63 eV, against a bar of 0.40 and 1.31 for predicting no change", "least_change_taken_as_resolved": "0.65 eV"}, "hole barrier": {"bar": "missed, with an error in a change of substrate of 0.80 eV, against a bar of 0.40 and 1.71 for predicting no change", "least_change_taken_as_resolved": "0.8 eV"}}, "failed": {"a barrier's change between two metals on one substrate": "an error of 0.44 eV, against a bar of 0.40 and 0.38 for predicting no change", "work of separation": "an error in a change of 1.04 J/m², against a bar of 0.45 and 0.54 for predicting no change"}}, "known_limit": "Against measurements of liquid metals on crystals with a gap, this method's works of separation did worse than predicting no change. They are those of ideal, clean faces, and can be many times the measured ones, above all on diamond, SiC and nitrides.", "warnings": ["Nothing tests how far the two crystals would react in time, or whether this interface could be grown. Other faces, endings or oxygen contents can give very different values."], "caution": "Some of these results are doubtful; see the notes after them.", "substrate": {"formula": "InPO4", "space_group": "Cmcm", "lattice_lengths_A": [5.329, 7.944, 6.783], "face": "(001)", "cells_in_the_ending": 2, "outer_planes_before_relaxing": "In, O₂ at 0.4 Å, P₂O₄ at 1.7 Å, O₂ at 3.0 Å", "on_the_relaxed_bare_face": "each element's outermost atom lies at a depth of 0.0 Å for O, 0.3 Å for In and 1.4 Å for P", "hse06_gap_eV": 4.53, "r2scan_rvv10_gap_without_spin_orbit_coupling_eV": 3.34, "spin_orbit_coupling_included": true, "bare_ionisation_energy_eV": 8.36, "bare_electron_affinity_eV": 3.83}, "film": {"formula": "Hf2Te", "space_group": "C2/m", "lattice_lengths_A": [15.157, 3.735, 10.036], "face": "(001)", "cells_in_the_ending": 1, "outer_planes_before_relaxing": "HfTe, Te at 0.7 Å, Hf at 2.2 Å, Hf at 2.6 Å", "on_the_relaxed_bare_face": "each element's outermost atom lies at a depth of 0.0 Å for Te and 0.3 Å for Hf", "note": "The lattice lengths are the unstrained crystal's, and the bare levels the strained film's.", "bare_work_function_eV": 3.48}, "fit": "3 cells of Hf₂Te(001) on 4 of InPO₄(001), with [1-30] along [1-10], in 84.7 Å² and 216 atoms; the film is strained by +4.8% and −4.9% in the plane and +0.5% along its normal", "values": {"electron_barrier_eV": 2.08, "hole_barrier_eV": 2.45, "work_of_separation_J_per_m2": 1.57, "shortest_distance_across_A": 1.97, "interface_dipole_eV": -2.43}, "standard_errors": {}, "definitions": {"electron_barrier_eV": "The substrate's conduction edge less the Fermi level.", "hole_barrier_eV": "The Fermi level less the substrate's valence edge.", "work_of_separation_J_per_m2": "The energy to part the interface into two relaxed slabs, with the film still strained.", "shortest_distance_across_A": "The shortest distance between an atom of the substrate and one of the film.", "interface_dipole_eV": "How far joining raises the film's levels against the substrate's, from where a common vacuum level puts them."}, "search": ["the learned potential PET-MAD, with D3's dispersion, relaxed 32 placings, and has a work of separation of 1.57 J/m² for this one", "InPO₄(001) is made neutral by a partly filled outer plane, and ends, before relaxing and in 2 cells of its face, in In, O₂ at 0.4 Å, P₂O₄ at 1.7 Å, O₂ at 3.0 Å", "Hf₂Te ends, before relaxing and in one cell of its face, in HfTe, Te at 0.7 Å, Hf at 2.2 Å, Hf at 2.6 Å"], "other_endings": [], "bonding": "shortest distance across 1.97 Å (Hf–O, the film's atom first); contacts within 1.17 times their covalent radii and 0.7 Å of both atoms' shortest: Hf–O 2.4 per nm² at 1.97 Å, Hf–In 1.2 per nm² at 2.85 Å, Te–In 1.2 per nm² at 2.94 Å", "structure": {"cell_A": [[-9.566, 0.0, 0.0], [3.629, -8.851, 0.0], [0.0, 0.0, 53.76]], "symbols": "In O O P O O P O O O O In In O O P O O P O O O O In In O O P O O P O O O O In In O O P O O P O O O O In In O O P O O P O O O O In In O O P O O P O O O O In In O O P O O P O O O O In In O O P O O P O O O O In In O O P O O P O O O O In In O O P O O P O O O O In In O O P O O P O O O O In In O O P O O P O O O O In Hf Te Te Hf Hf Hf Hf Hf Hf Te Te Hf Hf Te Te Hf Hf Hf Hf Hf Hf Te Te Hf Hf Te Te Hf Hf Hf Hf Hf Hf Te Te Hf Hf Te Te Hf Hf Hf Hf Hf Hf Te Te Hf Hf Te Te Hf Hf Hf Hf Hf Hf Te Te Hf Hf Te Te Hf Hf Hf Hf Hf Hf Te Te Hf", "substrate_atoms": 144, "positions_from_the_learned_potential_A": [[-5.1, -0.36, 7.22], [0.0, -2.37, 7.01], [1.85, -7.83, 6.98], [-5.38, -2.79, 8.44], [-5.81, -1.34, 8.93], [-6.59, -3.68, 8.31], [1.22, -7.33, 8.34], [0.96, -5.85, 8.34], [-0.14, -8.16, 8.42], [0.41, -3.25, 9.45], [2.05, -7.68, 9.55], [-4.84, -0.02, 10.33], [1.84, -4.61, 9.9], [-7.88, -1.06, 10.64], [-6.03, -5.55, 10.57], [-7.24, -1.62, 11.89], [-7.22, -3.16, 11.83], [-5.76, -1.07, 11.94], [-0.61, -5.97, 11.88], [-0.59, -7.55, 11.9], [0.86, -5.44, 11.84], [-7.87, -1.14, 13.18], [-6.06, -5.56, 13.18], [-4.78, -0.0, 13.59], [1.81, -4.43, 13.59], [0.12, -3.29, 13.99], [1.93, -7.71, 13.99], [-5.32, -2.85, 15.28], [-5.36, -1.29, 15.28], [-6.78, -3.4, 15.28], [1.28, -7.28, 15.28], [1.23, -5.71, 15.28], [-0.18, -7.83, 15.28], [0.12, -3.29, 16.57], [1.93, -7.71, 16.57], [-4.78, -0.0, 16.98], [1.81, -4.43, 16.98], [-7.87, -1.14, 17.38], [-6.06, -5.56, 17.38], [-7.22, -1.58, 18.67], [-7.17, -3.14, 18.67], [-5.75, -1.02, 18.67], [-0.62, -6.0, 18.67], [-0.57, -7.56, 18.67], [0.84, -5.45, 18.67], [-7.87, -1.14, 19.96], [-6.06, -5.56, 19.96], [-4.78, -0.0, 20.37], [1.81, -4.43, 20.37], [0.12, -3.29, 20.78], [1.93, -7.71, 20.78], [-5.34, -2.87, 22.06], [-5.4, -1.31, 22.06], [-6.8, -3.43, 22.08], [1.28, -7.3, 22.07], [1.15, -5.73, 22.03], [-0.16, -7.89, 22.09], [0.04, -3.3, 23.37], [1.98, -7.65, 23.36], [-4.76, -0.14, 23.77], [1.65, -4.5, 23.71], [-7.71, -0.94, 24.4], [-6.2, -5.43, 24.23], [-7.11, -1.7, 25.52], [-7.51, -3.18, 25.49], [-5.56, -1.62, 25.43], [-0.72, -6.3, 25.49], [-0.59, -7.79, 25.38], [0.67, -5.6, 25.45], [-7.45, -1.15, 26.95], [-6.29, -5.42, 26.8], [1.4, -4.47, 27.1], [-0.32, -0.36, 7.22], [-4.78, -2.37, 7.01], [-2.93, -7.83, 6.98], [-0.6, -2.79, 8.44], [-1.02, -1.34, 8.93], [-1.8, -3.68, 8.31], [-3.57, -7.33, 8.34], [-3.83, -5.85, 8.34], [-4.92, -8.16, 8.42], [-4.37, -3.25, 9.45], [-2.73, -7.68, 9.55], [-0.05, -0.02, 10.33], [-2.94, -4.61, 9.9], [-3.1, -1.06, 10.64], [-1.25, -5.55, 10.57], [-2.45, -1.62, 11.89], [-2.43, -3.16, 11.83], [-0.97, -1.07, 11.94], [-5.39, -5.97, 11.88], [-5.37, -7.55, 11.9], [-3.93, -5.44, 11.84], [-3.09, -1.14, 13.18], [-1.27, -5.56, 13.18], [0.0, 0.0, 13.59], [-2.97, -4.43, 13.59], [-4.66, -3.29, 13.99], [-2.85, -7.71, 13.99], [-0.53, -2.85, 15.28], [-0.58, -1.29, 15.28], [-2.0, -3.4, 15.28], [-3.5, -7.28, 15.28], [-3.55, -5.71, 15.28], [-4.97, -7.83, 15.28], [-4.66, -3.29, 16.57], [-2.85, -7.71, 16.57], [0.0, 0.0, 16.98], [-2.97, -4.43, 16.98], [-3.09, -1.14, 17.38], [-1.27, -5.56, 17.38], [-2.43, -1.58, 18.67], [-2.39, -3.14, 18.67], [-0.97, -1.02, 18.67], [-5.4, -6.0, 18.67], [-5.36, -7.56, 18.67], [-3.94, -5.45, 18.67], [-3.09, -1.14, 19.96], [-1.27, -5.56, 19.96], [0.0, 0.0, 20.37], [-2.97, -4.43, 20.37], [-4.66, -3.29, 20.78], [-2.85, -7.71, 20.78], [-0.54, -2.8, 22.05], [-0.5, -1.25, 22.1], [-2.01, -3.34, 22.03], [-3.46, -7.28, 22.09], [-3.49, -5.71, 22.11], [-4.94, -7.81, 22.11], [-4.66, -3.28, 23.35], [-2.77, -7.77, 23.34], [-5.82, -8.65, 23.92], [-2.93, -4.36, 23.74], [-2.95, -1.1, 24.08], [-1.55, -5.68, 24.42], [-2.21, -1.51, 25.35], [-2.28, -3.1, 25.35], [-0.79, -0.99, 25.4], [-5.52, -5.82, 25.53], [-5.16, -7.29, 25.48], [-4.19, -4.94, 25.61], [-2.98, -1.2, 26.66], [-1.3, -6.07, 26.95], [-4.21, -2.98, 26.48], [-3.68, -7.42, 46.41], [-0.85, -7.18, 46.78], [-4.55, -4.71, 46.06], [-4.77, -0.26, 44.59], [-2.32, -6.19, 44.12], [-5.46, -6.24, 43.71], [-0.01, -7.7, 42.18], [-3.18, -7.74, 41.73], [-4.43, -4.83, 41.3], [-4.65, -0.34, 39.88], [-4.73, -6.72, 39.19], [-1.84, -6.51, 39.16], [-3.68, -7.46, 36.61], [-0.79, -7.25, 36.58], [-4.49, -4.78, 35.89], [-4.71, -0.29, 34.48], [-2.33, -6.23, 34.05], [-5.5, -6.28, 33.6], [-0.11, -7.75, 32.08], [-3.23, -7.72, 31.61], [-4.45, -4.85, 31.19], [-4.77, -0.27, 29.62], [-4.6, -6.81, 28.99], [-1.75, -6.33, 28.84], [0.28, -1.52, 46.41], [-6.46, -1.28, 46.78], [3.04, -7.66, 46.06], [-6.75, -3.21, 44.59], [-7.93, -0.29, 44.12], [-1.51, -0.34, 43.71], [-5.62, -1.8, 42.18], [-8.79, -1.84, 41.73], [3.16, -7.78, 41.3], [-6.63, -3.29, 39.88], [-0.77, -0.82, 39.19], [-7.45, -0.61, 39.16], [0.28, -1.56, 36.61], [-6.4, -1.35, 36.58], [3.09, -7.73, 35.89], [-6.69, -3.24, 34.48], [-7.94, -0.33, 34.05], [-1.54, -0.37, 33.6], [-5.68, -1.75, 32.07], [-8.82, -1.77, 31.66], [-6.37, -7.77, 31.18], [-6.67, -3.28, 29.82], [-0.82, -0.84, 29.01], [-7.56, -0.73, 28.87], [-1.7, -4.47, 46.41], [1.13, -4.23, 46.78], [-2.57, -1.76, 46.06], [0.84, -6.16, 44.59], [-0.34, -3.24, 44.12], [-3.48, -3.29, 43.71], [-7.6, -4.75, 42.18], [-1.2, -4.79, 41.73], [-2.45, -1.88, 41.3], [0.95, -6.24, 39.88], [-2.75, -3.77, 39.19], [0.14, -3.56, 39.16], [-1.7, -4.51, 36.61], [1.19, -4.3, 36.58], [-2.51, -1.83, 35.89], [0.9, -6.19, 34.48], [-0.35, -3.28, 34.05], [-3.52, -3.33, 33.6], [1.87, -4.73, 32.09], [-1.31, -4.89, 31.68], [-2.44, -1.87, 31.19], [0.95, -6.29, 29.84], [-2.92, -3.7, 29.01], [-0.01, -3.57, 29.4]], "relaxed_positions_A": [[-5.1, -0.36, 7.22], [0.0, -2.37, 7.01], [1.85, -7.83, 6.98], [-5.38, -2.79, 8.44], [-5.81, -1.34, 8.93], [-6.59, -3.68, 8.31], [1.22, -7.33, 8.34], [0.96, -5.85, 8.34], [-0.14, -8.16, 8.42], [0.41, -3.25, 9.45], [2.05, -7.68, 9.55], [-4.84, -0.02, 10.33], [1.84, -4.61, 9.9], [-7.88, -1.06, 10.64], [-6.03, -5.55, 10.57], [-7.24, -1.62, 11.89], [-7.22, -3.16, 11.83], [-5.76, -1.07, 11.94], [-0.61, -5.97, 11.88], [-0.59, -7.55, 11.9], [0.86, -5.44, 11.84], [-7.87, -1.14, 13.18], [-6.06, -5.56, 13.18], [-4.78, 0.0, 13.59], [1.81, -4.43, 13.59], [0.12, -3.29, 13.99], [1.93, -7.71, 13.99], [-5.32, -2.85, 15.28], [-5.36, -1.29, 15.28], [-6.78, -3.4, 15.28], [1.28, -7.28, 15.28], [1.23, -5.71, 15.28], [-0.18, -7.83, 15.28], [0.12, -3.29, 16.57], [1.93, -7.71, 16.57], [-4.78, 0.0, 16.98], [1.81, -4.43, 16.98], [-7.87, -1.14, 17.38], [-6.06, -5.56, 17.38], [-7.22, -1.58, 18.67], [-7.17, -3.14, 18.67], [-5.75, -1.02, 18.67], [-0.62, -6.0, 18.67], [-0.57, -7.56, 18.67], [0.84, -5.45, 18.67], [-7.87, -1.14, 19.96], [-6.06, -5.56, 19.96], [-4.78, 0.0, 20.37], [1.81, -4.43, 20.37], [0.12, -3.29, 20.78], [1.93, -7.71, 20.78], [-5.35, -2.87, 22.05], [-5.42, -1.3, 22.05], [-6.81, -3.43, 22.07], [1.27, -7.3, 22.07], [1.14, -5.73, 22.02], [-0.17, -7.89, 22.08], [0.04, -3.29, 23.37], [1.97, -7.65, 23.36], [-4.76, -0.15, 23.77], [1.65, -4.5, 23.71], [-7.73, -0.93, 24.38], [-6.2, -5.44, 24.2], [-7.1, -1.68, 25.51], [-7.49, -3.17, 25.46], [-5.56, -1.59, 25.39], [-0.72, -6.3, 25.49], [-0.59, -7.79, 25.36], [0.67, -5.59, 25.43], [-7.44, -1.15, 26.95], [-6.3, -5.46, 26.78], [1.42, -4.46, 27.06], [-0.32, -0.36, 7.22], [-4.78, -2.37, 7.01], [-2.93, -7.83, 6.98], [-0.6, -2.79, 8.44], [-1.02, -1.34, 8.93], [-1.8, -3.68, 8.31], [-3.57, -7.33, 8.34], [-3.83, -5.85, 8.34], [-4.92, -8.16, 8.42], [-4.37, -3.25, 9.45], [-2.73, -7.68, 9.55], [-0.05, -0.02, 10.33], [-2.94, -4.61, 9.9], [-3.1, -1.06, 10.64], [-1.25, -5.55, 10.57], [-2.45, -1.62, 11.89], [-2.43, -3.16, 11.83], [-0.97, -1.07, 11.94], [-5.39, -5.97, 11.88], [-5.37, -7.55, 11.9], [-3.93, -5.44, 11.84], [-3.09, -1.14, 13.18], [-1.27, -5.56, 13.18], [0.0, 0.0, 13.59], [-2.97, -4.43, 13.59], [-4.66, -3.29, 13.99], [-2.85, -7.71, 13.99], [-0.53, -2.85, 15.28], [-0.58, -1.29, 15.28], [-2.0, -3.4, 15.28], [-3.5, -7.28, 15.28], [-3.55, -5.71, 15.28], [-4.97, -7.83, 15.28], [-4.66, -3.29, 16.57], [-2.85, -7.71, 16.57], [0.0, 0.0, 16.98], [-2.97, -4.43, 16.98], [-3.09, -1.14, 17.38], [-1.27, -5.56, 17.38], [-2.43, -1.58, 18.67], [-2.39, -3.14, 18.67], [-0.97, -1.02, 18.67], [-5.4, -6.0, 18.67], [-5.36, -7.56, 18.67], [-3.94, -5.45, 18.67], [-3.09, -1.14, 19.96], [-1.27, -5.56, 19.96], [0.0, 0.0, 20.37], [-2.97, -4.43, 20.37], [-4.66, -3.29, 20.78], [-2.85, -7.71, 20.78], [-0.55, -2.8, 22.05], [-0.51, -1.25, 22.09], [-2.02, -3.35, 22.03], [-3.46, -7.28, 22.09], [-3.49, -5.71, 22.11], [-4.94, -7.81, 22.1], [-4.68, -3.28, 23.35], [-2.77, -7.77, 23.34], [-5.84, -8.65, 23.91], [-2.95, -4.35, 23.76], [-2.95, -1.11, 24.05], [-1.57, -5.67, 24.44], [-2.24, -1.5, 25.34], [-2.31, -3.09, 25.37], [-0.81, -1.0, 25.38], [-5.51, -5.82, 25.5], [-5.13, -7.29, 25.44], [-4.2, -4.93, 25.59], [-3.01, -1.16, 26.64], [-1.27, -6.08, 26.97], [-4.24, -2.96, 26.55], [-3.7, -7.38, 46.42], [-0.88, -7.13, 46.79], [-4.57, -4.67, 46.07], [-4.8, -0.21, 44.6], [-2.34, -6.15, 44.13], [-5.49, -6.2, 43.71], [-0.04, -7.66, 42.19], [-3.2, -7.7, 41.74], [-4.45, -4.78, 41.3], [-4.68, -0.3, 39.89], [-4.76, -6.68, 39.2], [-1.86, -6.47, 39.17], [-3.7, -7.41, 36.62], [-0.81, -7.2, 36.59], [-4.52, -4.73, 35.9], [-4.74, -0.25, 34.49], [-2.35, -6.18, 34.06], [-5.52, -6.23, 33.6], [-0.12, -7.73, 32.06], [-3.17, -7.71, 31.56], [-4.41, -4.85, 31.18], [-4.73, -0.27, 29.62], [-4.6, -6.79, 29.0], [-1.75, -6.36, 28.86], [0.25, -1.48, 46.42], [-6.48, -1.23, 46.79], [3.02, -7.62, 46.07], [-6.78, -3.16, 44.6], [-7.95, -0.24, 44.13], [-1.53, -0.3, 43.71], [-5.64, -1.75, 42.19], [-8.81, -1.8, 41.74], [3.13, -7.73, 41.3], [-6.66, -3.25, 39.89], [-0.8, -0.78, 39.2], [-7.47, -0.57, 39.17], [0.25, -1.51, 36.62], [-6.42, -1.3, 36.59], [3.07, -7.69, 35.9], [-6.72, -3.2, 34.49], [-7.96, -0.28, 34.06], [-1.57, -0.33, 33.6], [-5.69, -1.69, 32.05], [-8.77, -1.79, 31.63], [-6.33, -7.77, 31.17], [-6.6, -3.27, 29.81], [-0.8, -0.79, 29.01], [-7.52, -0.71, 28.87], [-1.72, -4.43, 46.42], [1.1, -4.18, 46.79], [-2.59, -1.72, 46.07], [0.81, -6.11, 44.6], [-0.37, -3.2, 44.13], [-3.51, -3.25, 43.71], [-7.62, -4.7, 42.19], [-1.23, -4.75, 41.74], [-2.48, -1.83, 41.3], [0.93, -6.2, 39.89], [-2.78, -3.73, 39.2], [0.12, -3.52, 39.17], [-1.72, -4.46, 36.62], [1.17, -4.25, 36.59], [-2.54, -1.78, 35.9], [0.87, -6.15, 34.49], [-0.37, -3.23, 34.06], [-3.54, -3.28, 33.6], [1.88, -4.71, 32.07], [-1.27, -4.85, 31.65], [-2.43, -1.86, 31.17], [0.96, -6.27, 29.83], [-2.85, -3.72, 29.02], [0.05, -3.51, 29.37]], "largest_force_eV_per_A": 0.026}, "notes_on_the_results": {"warnings": ["InPO₄'s bare levels, and so the dipole, are those of its partly filled plane, and may be far from a real surface's. So may the line-up, where the crystals hardly bond.", "The joined cell has rearranged, moving an atom of In in InPO₄ by 2.0 Å, and another search could end elsewhere.", "Alone, the slab of InPO₄ has rearranged, moving an atom of In by 3.0 Å. Its bare levels are that slab's, and the work is measured against it."]}, "run_times": ["structure search with the learned potential PET-MAD and D3 (216 atoms): 1,072 s on 16 vCPUs (AMD EPYC).", "r²SCAN+rVV10 potentials and edges of a bulk crystal in our DFT code (12 atoms): 8 s on 16 vCPUs (AMD EPYC).", "HSE06 band edges of a bulk crystal in our DFT code (12 atoms): 18 s on 16 vCPUs (AMD EPYC).", "r²SCAN+rVV10 relaxation of a slab in our DFT code, 3 runs (72 to 216 atoms): 229 to 2,238 s each on 16 vCPUs (Intel Xeon).", "r²SCAN+rVV10 single point of a slab in our DFT code (216 atoms): 396 s on 60 vCPUs (AMD EPYC).", "r²SCAN+rVV10 single point of a slab in our DFT code, 2 runs (72 to 144 atoms): 281 to 365 s each on 16 vCPUs (Intel Xeon)."]}